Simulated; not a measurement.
{"material": "LuS", "structure_type": "space group Fm-3m", "space_group": "Fm-3m (225)", "method": "Plane-wave PAW DFT, on a perfect, fully ordered crystal. r²SCAN, PBEsol and RPBE each relaxed it at 0 K within its space group, and searched its primitive cell for a lower electronic or magnetic state. Each keeps its own lattice. The main method is r²SCAN, whose lattice and moments any further method takes, with no such search. Spin–orbit coupling is left out unless it's named. The values are thermal means at 295 K over the interpolated bands' Fermi surface, of both spins. ρλ is the resistivity times the mean free path if every state has the same path, and at equal specularity and reflection a lower one usually means that walls and grain boundaries cost less. Its mean is that of the mean conductivity. The ballistic conductance is per area of the named plane. Sheets are counted in the double-zone scheme where the space group sticks bands together. These values have no lab check of their own.", "conventional_cell_by_method": {"r²SCAN": {"a_A": 5.3614}, "PBEsol": {"a_A": 5.3077}, "RPBE": {"a_A": 5.4362}}, "primitive_cell_in_r²SCAN": {"vectors_A": [[0.0, 2.6807, 2.6807], [2.6807, 0.0, 2.6807], [2.6807, 2.6807, 0.0]], "fractional_sites": [["Lu", 0.0, 0.0, 0.0], ["S", 0.5, 0.5, 0.5]]}, "doubts": ["Some of these results are doubtful; see the notes after them."], "by_method": {"r²SCAN": {"rho_lambda_1e-16_ohm_m2": 9.34, "ballistic_conductance_1e15_S_m2": {"(001)": 0.741, "(110)": 0.815, "(111)": 0.843, "mean over all planes": 0.803}, "area_of_both_spins_per_A2": 32.7, "mean_speed_1e5_m_s": 10.4, "states_per_eV_and_atom": 0.407}, "PBEsol": {"rho_lambda_1e-16_ohm_m2": 9.1, "ballistic_conductance_1e15_S_m2": {"(001)": 0.754, "(110)": 0.838, "(111)": 0.869, "mean over all planes": 0.824}, "area_of_both_spins_per_A2": 33.6, "mean_speed_1e5_m_s": 10.3, "states_per_eV_and_atom": 0.41}, "RPBE": {"rho_lambda_1e-16_ohm_m2": 9.72, "ballistic_conductance_1e15_S_m2": {"(001)": 0.706, "(110)": 0.785, "(111)": 0.812, "mean over all planes": 0.772}, "area_of_both_spins_per_A2": 31.5, "mean_speed_1e5_m_s": 9.63, "states_per_eV_and_atom": 0.454}, "r²SCAN with spin–orbit coupling": {"rho_lambda_1e-16_ohm_m2": 9.5, "ballistic_conductance_1e15_S_m2": {"(001)": 0.724, "(110)": 0.801, "(111)": 0.832, "mean over all planes": 0.79}, "area_of_both_spins_per_A2": 32.2, "mean_speed_1e5_m_s": 10.4, "states_per_eV_and_atom": 0.406}, "LAK": {"rho_lambda_1e-16_ohm_m2": 9.37, "ballistic_conductance_1e15_S_m2": {"(001)": 0.743, "(110)": 0.812, "(111)": 0.839, "mean over all planes": 0.801}, "area_of_both_spins_per_A2": 32.6, "mean_speed_1e5_m_s": 10.5, "states_per_eV_and_atom": 0.405}, "TASK": {"rho_lambda_1e-16_ohm_m2": 9.39, "ballistic_conductance_1e15_S_m2": {"(001)": 0.743, "(110)": 0.81, "(111)": 0.836, "mean over all planes": 0.799}, "area_of_both_spins_per_A2": 32.5, "mean_speed_1e5_m_s": 11.2, "states_per_eV_and_atom": 0.381}, "HSE06": {"rho_lambda_1e-16_ohm_m2": 9.39, "ballistic_conductance_1e15_S_m2": {"(001)": 0.74, "(110)": 0.811, "(111)": 0.836, "mean over all planes": 0.799}, "area_of_both_spins_per_A2": 32.6, "mean_speed_1e5_m_s": 11.5, "states_per_eV_and_atom": 0.38}}, "mean_rho_lambda": {"range_across_methods_as_percent_of_their_mean": 6.6, "over_copper's_in_the_same_functional": {"r²SCAN": 1.42, "PBEsol": 1.39, "RPBE": 1.4, "r²SCAN with spin–orbit coupling": 1.44, "LAK": 1.42, "TASK": 1.43, "HSE06": 1.43}}, "sheets_in_r²SCAN_at_0_K_with_at_least_1_percent_of_the_area": [{"copies": 1, "form": "open", "percent_of_the_area": 93.0, "mean_speed_1e5_m_s": 10.8}, {"copies": 1, "form": "closed, around electrons", "percent_of_the_area": 4.5, "mean_speed_1e5_m_s": 5.41}, {"copies": 1, "form": "closed, around electrons", "percent_of_the_area": 2.2, "mean_speed_1e5_m_s": 4.77}], "percent_of_the_projected_states_within_0.1_eV_of_the_Fermi_level_in_r²SCAN": {"Lu s": 3, "Lu p": 1, "Lu d": 80, "S s": 1, "S p": 9, "S d": 5}, "notes_on_the_results": {"doubts": ["In r²SCAN, RPBE and r²SCAN with spin–orbit coupling the program warned that its phonons hadn't converged with their meshes."]}, "run_times": ["r²SCAN relaxation of the crystal, with a search for lower electronic states, in the DFT code (2 atoms): 38 s on 32 vCPUs (Intel Xeon).", "PBEsol relaxation of the crystal, with a search for lower electronic states, in the DFT code (2 atoms): 16 s on 32 vCPUs (Intel Xeon).", "RPBE relaxation of the crystal, with a search for lower electronic states, in the DFT code (2 atoms): 35 s on 32 vCPUs (Intel Xeon).", "r²SCAN Fermi surface, in the DFT code (2 atoms): 9 s on 16 vCPUs (Intel Xeon).", "PBEsol Fermi surface, in the DFT code (2 atoms): 6 s on 16 vCPUs (Intel Xeon 6975P-C).", "RPBE Fermi surface, in the DFT code (2 atoms): 10 s on 16 vCPUs (Intel Xeon).", "r²SCAN with spin–orbit coupling Fermi surface, in the DFT code (2 atoms): 12 s on 16 vCPUs (Intel Xeon 6975P-C).", "LAK Fermi surface, in the DFT code (2 atoms): 7 s on 16 vCPUs (Intel Xeon 6975P-C).", "TASK Fermi surface, in the DFT code (2 atoms): 7 s on 16 vCPUs (AMD EPYC).", "HSE06 Fermi surface, in the DFT code (2 atoms): 14 s on 16 vCPUs (Intel Xeon)."]}